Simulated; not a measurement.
{"series": "Competing phases: perovskite ATiO₃ with 4 Ca for A in 8 formula units, with its cations in a quasi-random order, stress-free", "what_changes": "A", "about": "These values are gathered from the members' own records, and the series may have further members that aren't given here. A pair of members is compared in the methods that have both. The methods disagree on it if two put it in opposite orders, each by more than any stated margin, and it's otherwise too close to tell if one is within that margin. Signs are counted likewise. A percentage is null where the mean size is within the margin. Agreement between methods doesn't show that they're right.", "quantities": [{"quantity": "its energy over the compounds into which it could split, in meV per formula unit", "methods_and_checks": ["DFT in VASP at 0 K, in small ordered cells, from structures that the learned potential PET-MAD proposed. Each functional has its own relaxations, but for HSE06, which is on the r²SCAN+rVV10 structures. For such cells it has no check against measurements. A doped cell is one arrangement in one shape of cell, either of which can decide the sign of a change."], "members": [{"member": "Ba", "note": "As the cell repeats, its added Ca atoms form an endless network of sites under 4 Å apart. ", "r²SCAN+rVV10": 168.8, "PBEsol": 147.2, "LDA": 178.5, "HSE06": 132.6}, {"member": "Sr", "note": "As the cell repeats, its added Ca atoms form an endless network of sites under 4 Å apart. "}]}]}